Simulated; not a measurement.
{"material": "P4₃2₁2 ZnP₂(001) on P4/n SrBr₂(001)", "family": "junctions of semiconductors and insulators", "design": {"substrate": "SrBr2", "film": "ZnP2", "fit": 1}, "method": "One abrupt interface between two stoichiometric slabs in vacuum, at 0 K, with the film strained to the substrate. Indices are on the axes of each space group's standard setting. Each crystal was relaxed beforehand in r²SCAN+rVV10 in VASP. The learned potential PET-MAD ranked its faces and endings, and with D3 chose the arrangement, and but for magnetic metals and some other magnets set the film's thinning and inner displacements and each slab's far face, which DFT holds as they are. r²SCAN+rVV10 in our DFT code (PAW, 480 eV, dipole correction) relaxed up to 6 Å on each side of the interface, and the same atoms of each slab alone, for up to three pairs of endings. The values are those of the pair with the highest work of separation less the cost of its two cuts, which is the potential's less what the bare slabs gain in DFT. Band edges are those of the unstrained bulk crystals in HSE06, plus any spin–orbit shift from r²SCAN in VASP, lined up by the atoms' potentials in each slab's middle, and followed to the interface along any field there.", "check_against_measurements": {"summary": "The valence offsets were compared with published measurements on 103 pairs, whatever face was measured, and the conduction offsets on 40, many of them derived from measured gaps. They were 0.91 and 0.93 eV off (root mean square). Half of the valence offsets were within 0.38 eV, but 19 missed by over 1 eV, and the worst by 3.9 eV. Sorted afterwards, those with a face that is said to be made neutral by a partly filled plane, or with a warning of a field, did no better than predicting no change, and those with a gap of over 6 eV were about 1.2 eV off. The work and the dipole are unchecked. About a fifth of the library was added after this comparison: most of its magnets, ordered alloys and semimetals, every crystal of over 24 atoms, and those with Pr, Nd or a noble gas.", "properties": {"valence offset": {"bar": "missed, with a mean error in a change of 0.92 eV, against a bar of 0.35 and 1.76 for predicting no change", "least_change_taken_as_resolved": "0.95 eV"}, "conduction offset": {"bar": "missed, with a mean error in a change of 0.70 eV, against a bar of 0.35 and 1.42 for predicting no change", "least_change_taken_as_resolved": "0.95 eV"}}}, "warnings": ["Only those faces of SrBr₂ that have small cells were tried, so it may have one of lower energy.", "Nothing tests how far the two crystals would react in time, or whether this interface could be grown. Other faces, endings or oxygen contents can give very different values."], "caution": "Some of these results are doubtful; see the notes after them.", "substrate": {"formula": "SrBr2", "space_group": "P4/n", "lattice_lengths_A": [11.598, 11.598, 7.085], "face": "(001)", "cells_in_the_ending": 1, "outer_planes_before_relaxing": "Br, Br₄ at 0.9 Å, Sr₄ at 1.8 Å, SrBr₄ at 2.7 Å (the cut goes through a plane of Br₂, and leaves it partly filled, with Br)", "on_the_relaxed_bare_face": "each element's outermost atom lies at a depth of 0.0 Å for Br and 1.8 Å for Sr", "hse06_gap_eV": 5.51, "r2scan_rvv10_gap_without_spin_orbit_coupling_eV": 5.03, "spin_orbit_coupling_included": true, "bare_ionisation_energy_eV": 7.26, "bare_electron_affinity_eV": 1.75}, "film": {"formula": "ZnP2", "space_group": "P4_32_12", "lattice_lengths_A": [5.037, 5.037, 18.366], "face": "(001)", "cells_in_the_ending": 1, "outer_planes_before_relaxing": "ZnP, P₂ at 1.4 Å, ZnP at 2.7 Å", "on_the_relaxed_bare_face": "each element's outermost atom lies at a depth of 0.0 Å for P and 0.4 Å for Zn", "note": "The lattice lengths are the unstrained crystal's, and the bare levels the strained film's.", "hse06_gap_eV": 2.12, "r2scan_rvv10_gap_without_spin_orbit_coupling_eV": 1.59, "spin_orbit_coupling_included": true, "bare_ionisation_energy_eV": 5.46, "bare_electron_affinity_eV": 3.33}, "fit": "5 cells of ZnP₂(001) on 1 of SrBr₂(001), with [120] along [100], in 134.5 Å² and 210 atoms; the film is strained by +3.0% and +3.0% in the plane and −2.2% along its normal", "values": {"valence_offset_eV": 2.16, "conduction_offset_eV": -1.22, "work_of_separation_J_per_m2": 0.52, "shortest_distance_across_A": 2.58, "interface_dipole_eV": 0.36, "alignment": "straddling (type I), with the lower conduction edge in ZnP₂ and the higher valence edge in ZnP₂"}, "standard_errors": {}, "definitions": {"valence_offset_eV": "The film's valence edge less the substrate's.", "conduction_offset_eV": "The film's conduction edge less the substrate's.", "work_of_separation_J_per_m2": "The energy to part the interface into two relaxed slabs, with the film still strained.", "shortest_distance_across_A": "The shortest distance between an atom of the substrate and one of the film.", "interface_dipole_eV": "How far joining raises the film's levels against the substrate's, from where a common vacuum level puts them."}, "search": ["the learned potential PET-MAD, with D3's dispersion, relaxed 32 placings, and has a work of separation of 0.58 J/m² for this one", "SrBr₂ ends, before relaxing and in one cell of its face, in Br, Br₄ at 0.9 Å, Sr₄ at 1.8 Å, SrBr₄ at 2.7 Å (the cut goes through a plane of Br₂, and leaves it partly filled, with Br)", "ZnP₂ ends, before relaxing and in one cell of its face, in ZnP, P₂ at 1.4 Å, ZnP at 2.7 Å", "ZnP₂ is chiral, and the search may have laid it in either hand"], "other_endings": [], "bonding": "shortest distance across 2.58 Å (Zn–Br, the film's atom first); contacts within 1.17 times their covalent radii and 0.7 Å of both atoms' shortest: Zn–Br 3.0 per nm² at 2.58–2.78 Å, P–Sr 3.0 per nm² at 3.10–3.20 Å", "structure": {"cell_A": [[11.598, 0.0, 0.0], [0.0, 11.598, 0.0], [0.0, 0.0, 51.84]], "symbols": "Br Br Br Br Br Sr Sr Sr Sr Sr Br Br Br Br Br Br Br Br Br Br Sr Sr Sr Sr Sr Br Br Br Br Br Br Br Br Br Br Sr Sr Sr Sr Sr Br Br Br Br Br Br Br Br Br Br Sr Sr Sr Sr Sr Br Br Br Br Br Br Br Br Br Br Sr Sr Sr Sr Sr Br Br Br Br Br Br Br Br Br Br Sr Sr Sr Sr Sr Br Br Br Br Br Zn P P P P Zn Zn P P P P Zn Zn P P P P Zn Zn P P P P Zn Zn P P P P Zn Zn P P P P Zn Zn P P P P Zn Zn P P P P Zn Zn P P P P Zn Zn P P P P Zn Zn P P P P Zn Zn P P P P Zn Zn P P P P Zn Zn P P P P Zn Zn P P P P Zn Zn P P P P Zn Zn P P P P Zn Zn P P P P Zn Zn P P P P Zn Zn P P P P Zn", "substrate_atoms": 90, "positions_from_the_learned_potential_A": [[5.8, 5.8, 6.62], [9.19, 6.78, 7.84], [10.69, 3.17, 7.87], [2.41, 4.82, 7.84], [0.92, 8.43, 7.88], [9.74, 9.61, 8.81], [7.63, 4.19, 8.46], [1.85, 1.99, 8.8], [3.97, 7.41, 8.46], [11.6, 5.8, 9.41], [8.17, 1.0, 9.48], [4.79, 2.44, 9.54], [3.43, 10.6, 9.48], [6.81, 9.16, 9.54], [5.8, 5.8, 10.31], [0.0, 11.6, 10.17], [9.15, 4.77, 11.14], [0.99, 3.41, 11.3], [2.44, 6.83, 11.14], [10.6, 8.19, 11.3], [5.8, 0.0, 11.27], [7.64, 7.52, 12.09], [9.84, 1.86, 12.04], [3.95, 4.09, 12.09], [1.76, 9.74, 12.04], [8.25, 10.51, 12.93], [6.89, 2.45, 12.93], [3.35, 1.09, 12.93], [4.71, 9.15, 12.93], [5.8, 5.8, 13.83], [0.0, 0.0, 13.83], [9.15, 6.89, 14.73], [10.51, 3.35, 14.73], [2.45, 4.71, 14.73], [1.09, 8.25, 14.73], [9.72, 9.88, 15.61], [7.52, 3.92, 15.61], [1.88, 1.72, 15.61], [4.08, 7.68, 15.61], [0.0, 5.8, 16.37], [8.21, 1.02, 16.62], [4.78, 2.41, 16.62], [3.39, 10.58, 16.62], [6.82, 9.18, 16.62], [5.8, 5.8, 17.37], [0.0, 0.0, 17.37], [9.18, 4.78, 18.13], [1.02, 3.39, 18.13], [2.41, 6.82, 18.13], [10.58, 8.21, 18.13], [5.8, 0.0, 18.38], [7.68, 7.52, 19.13], [9.88, 1.88, 19.13], [3.92, 4.08, 19.13], [1.72, 9.72, 19.13], [8.25, 10.51, 20.01], [6.89, 2.45, 20.01], [3.35, 1.09, 20.01], [4.71, 9.15, 20.01], [5.8, 5.8, 20.92], [0.0, 0.0, 20.92], [9.15, 6.89, 21.82], [10.51, 3.35, 21.82], [2.45, 4.71, 21.82], [1.09, 8.25, 21.82], [9.73, 9.88, 22.63], [7.51, 3.92, 22.67], [1.92, 1.68, 22.67], [4.08, 7.67, 22.68], [0.0, 5.8, 23.37], [8.19, 1.05, 23.75], [4.81, 2.41, 23.62], [3.45, 10.51, 23.73], [6.87, 9.21, 23.69], [5.81, 5.81, 24.6], [11.59, 11.58, 24.38], [9.22, 4.82, 25.24], [0.97, 3.42, 25.15], [2.36, 6.81, 25.22], [10.63, 8.2, 25.19], [5.87, 11.57, 25.54], [7.8, 7.56, 26.11], [9.91, 1.9, 26.15], [3.81, 4.07, 26.08], [1.67, 9.8, 26.22], [8.49, 10.56, 27.03], [6.63, 2.81, 26.94], [3.28, 1.07, 26.63], [4.83, 8.78, 26.9], [0.29, 0.46, 27.8], [11.1, 1.76, 44.79], [8.66, 10.35, 45.22], [9.51, 0.29, 43.91], [6.18, 1.6, 43.86], [8.03, 1.47, 42.69], [11.12, 10.71, 42.56], [7.53, 0.31, 40.73], [11.43, 0.32, 40.58], [1.34, 10.87, 39.41], [9.52, 0.33, 39.38], [9.44, 10.08, 38.22], [9.4, 2.34, 38.07], [8.28, 10.58, 36.23], [10.62, 2.05, 36.09], [9.57, 0.53, 34.92], [1.35, 10.91, 34.89], [11.1, 11.01, 33.71], [8.0, 1.76, 33.61], [0.02, 0.53, 31.68], [7.73, 0.51, 31.69], [6.15, 1.51, 30.57], [9.58, 0.59, 30.42], [9.59, 2.41, 29.23], [9.84, 10.14, 29.25], [4.14, 4.08, 44.79], [1.7, 1.08, 45.22], [2.55, 2.61, 43.91], [10.82, 3.92, 43.86], [1.07, 3.79, 42.69], [4.16, 1.43, 42.56], [0.57, 2.63, 40.73], [4.47, 2.64, 40.58], [5.98, 1.59, 39.41], [2.56, 2.65, 39.38], [2.48, 0.8, 38.22], [2.44, 4.66, 38.07], [1.32, 1.3, 36.23], [3.66, 4.37, 36.09], [2.61, 2.85, 34.92], [5.99, 1.63, 34.89], [4.13, 1.73, 33.72], [1.04, 4.06, 33.57], [4.61, 2.91, 31.74], [0.75, 2.85, 31.56], [10.75, 3.88, 30.44], [2.65, 2.87, 30.33], [2.82, 4.65, 29.09], [2.97, 0.75, 29.26], [1.82, 8.72, 44.79], [10.98, 5.72, 45.22], [0.23, 7.25, 43.91], [8.5, 8.56, 43.86], [10.35, 8.43, 42.69], [1.84, 6.07, 42.56], [9.85, 7.26, 40.73], [2.15, 7.28, 40.58], [3.66, 6.23, 39.41], [0.24, 7.29, 39.38], [0.16, 5.44, 38.22], [0.12, 9.3, 38.07], [10.6, 5.94, 36.23], [1.34, 9.01, 36.09], [0.29, 7.49, 34.92], [3.67, 6.27, 34.89], [1.82, 6.35, 33.72], [10.32, 8.72, 33.58], [2.33, 7.48, 31.73], [10.01, 7.49, 31.61], [8.5, 8.53, 30.44], [0.32, 7.5, 30.41], [0.47, 9.26, 29.17], [0.62, 5.41, 29.45], [6.46, 11.04, 44.79], [4.02, 8.03, 45.22], [4.87, 9.57, 43.91], [1.55, 10.88, 43.86], [3.39, 10.75, 42.69], [6.48, 8.39, 42.56], [2.89, 9.58, 40.73], [6.79, 9.6, 40.58], [8.3, 8.55, 39.41], [4.88, 9.61, 39.38], [4.8, 7.76, 38.22], [4.76, 0.02, 38.07], [3.64, 8.26, 36.23], [5.98, 11.32, 36.09], [4.93, 9.81, 34.92], [8.31, 8.59, 34.89], [6.46, 8.67, 33.74], [3.35, 11.03, 33.6], [7.0, 9.83, 31.79], [3.07, 9.76, 31.66], [1.58, 10.78, 30.45], [5.0, 9.85, 30.52], [5.21, 11.58, 29.24], [5.22, 7.89, 29.27], [8.78, 6.4, 44.79], [6.34, 3.4, 45.22], [7.19, 4.93, 43.91], [3.86, 6.24, 43.86], [5.71, 6.11, 42.69], [8.8, 3.75, 42.56], [5.21, 4.94, 40.73], [9.11, 4.96, 40.58], [10.62, 3.91, 39.41], [7.2, 4.97, 39.38], [7.12, 3.12, 38.22], [7.08, 6.98, 38.07], [5.96, 3.62, 36.23], [8.3, 6.69, 36.09], [7.25, 5.17, 34.92], [10.63, 3.95, 34.89], [8.77, 4.04, 33.72], [5.67, 6.4, 33.58], [9.24, 5.22, 31.74], [5.35, 5.22, 31.58], [3.86, 6.23, 30.34], [7.25, 5.21, 30.37], [7.44, 7.02, 29.17], [7.37, 3.1, 29.36]], "relaxed_positions_A": [[5.8, 5.8, 6.62], [9.19, 6.78, 7.84], [10.69, 3.17, 7.87], [2.41, 4.82, 7.84], [0.92, 8.43, 7.88], [9.74, 9.61, 8.81], [7.63, 4.19, 8.46], [1.85, 1.99, 8.8], [3.97, 7.41, 8.46], [11.6, 5.8, 9.41], [8.17, 1.0, 9.48], [4.79, 2.44, 9.54], [3.43, 10.6, 9.48], [6.81, 9.16, 9.54], [5.8, 5.8, 10.31], [0.0, 11.6, 10.17], [9.15, 4.77, 11.14], [0.99, 3.41, 11.3], [2.44, 6.83, 11.14], [10.6, 8.19, 11.3], [5.8, 0.0, 11.27], [7.64, 7.52, 12.09], [9.84, 1.86, 12.04], [3.95, 4.09, 12.09], [1.76, 9.74, 12.04], [8.25, 10.51, 12.93], [6.89, 2.45, 12.93], [3.35, 1.09, 12.93], [4.71, 9.15, 12.93], [5.8, 5.8, 13.83], [0.0, 0.0, 13.83], [9.15, 6.89, 14.73], [10.51, 3.35, 14.73], [2.45, 4.71, 14.73], [1.09, 8.25, 14.73], [9.72, 9.88, 15.61], [7.52, 3.92, 15.61], [1.88, 1.72, 15.61], [4.08, 7.68, 15.61], [0.0, 5.8, 16.37], [8.21, 1.02, 16.62], [4.78, 2.41, 16.62], [3.39, 10.58, 16.62], [6.82, 9.18, 16.62], [5.8, 5.8, 17.37], [0.0, 0.0, 17.37], [9.18, 4.78, 18.13], [1.02, 3.39, 18.13], [2.41, 6.82, 18.13], [10.58, 8.21, 18.13], [5.8, 0.0, 18.38], [7.68, 7.52, 19.13], [9.88, 1.88, 19.13], [3.92, 4.08, 19.13], [1.72, 9.72, 19.13], [8.25, 10.51, 20.01], [6.89, 2.45, 20.01], [3.35, 1.09, 20.01], [4.71, 9.15, 20.01], [5.8, 5.8, 20.92], [0.0, 0.0, 20.92], [9.15, 6.89, 21.82], [10.51, 3.35, 21.82], [2.45, 4.71, 21.82], [1.09, 8.25, 21.82], [9.74, 9.87, 22.66], [7.51, 3.93, 22.71], [1.94, 1.67, 22.71], [4.08, 7.65, 22.72], [0.0, 5.8, 23.4], [8.2, 1.03, 23.7], [4.83, 2.43, 23.58], [3.45, 10.51, 23.67], [6.87, 9.19, 23.66], [5.81, 5.81, 24.62], [11.6, 11.56, 24.38], [9.22, 4.82, 25.24], [0.96, 3.41, 25.15], [2.35, 6.79, 25.22], [10.63, 8.2, 25.2], [5.88, 11.55, 25.53], [7.79, 7.58, 26.13], [9.89, 1.88, 26.15], [3.82, 4.03, 26.09], [1.71, 9.8, 26.24], [8.48, 10.57, 27.01], [6.65, 2.76, 26.91], [3.29, 1.04, 26.55], [4.82, 8.8, 26.87], [0.31, 0.49, 27.79], [11.07, 1.77, 44.8], [8.63, 10.36, 45.23], [9.49, 0.29, 43.93], [6.16, 1.61, 43.87], [8.0, 1.48, 42.7], [11.1, 10.72, 42.58], [7.51, 0.31, 40.74], [11.4, 0.33, 40.59], [1.32, 10.88, 39.43], [9.49, 0.34, 39.4], [9.42, 10.09, 38.23], [9.38, 2.35, 38.09], [8.26, 10.59, 36.25], [10.59, 2.05, 36.1], [9.54, 0.54, 34.94], [1.32, 10.92, 34.91], [11.08, 11.03, 33.72], [7.98, 1.78, 33.62], [0.01, 0.55, 31.7], [7.73, 0.54, 31.67], [6.13, 1.51, 30.55], [9.58, 0.6, 30.41], [9.62, 2.41, 29.22], [9.85, 10.13, 29.27], [4.12, 4.09, 44.8], [1.67, 1.08, 45.23], [2.53, 2.61, 43.93], [10.8, 3.93, 43.87], [1.05, 3.8, 42.7], [4.14, 1.44, 42.58], [0.55, 2.63, 40.74], [4.44, 2.65, 40.59], [5.96, 1.6, 39.43], [2.53, 2.66, 39.4], [2.46, 0.81, 38.23], [2.42, 4.67, 38.09], [1.3, 1.31, 36.25], [3.64, 4.37, 36.1], [2.58, 2.86, 34.94], [5.96, 1.64, 34.91], [4.11, 1.74, 33.73], [1.02, 4.07, 33.59], [4.61, 2.91, 31.75], [0.76, 2.86, 31.57], [10.76, 3.87, 30.45], [2.65, 2.87, 30.34], [2.83, 4.64, 29.06], [2.96, 0.75, 29.29], [1.8, 8.73, 44.8], [10.95, 5.72, 45.23], [0.21, 7.25, 43.93], [8.48, 8.57, 43.87], [10.32, 8.44, 42.7], [1.82, 6.08, 42.58], [9.83, 7.27, 40.74], [2.12, 7.29, 40.59], [3.64, 6.24, 39.43], [0.21, 7.3, 39.4], [0.14, 5.45, 38.23], [0.1, 9.31, 38.09], [10.58, 5.95, 36.25], [1.32, 9.01, 36.1], [0.26, 7.5, 34.94], [3.64, 6.28, 34.91], [1.79, 6.36, 33.74], [10.3, 8.73, 33.6], [2.32, 7.48, 31.74], [10.01, 7.51, 31.6], [8.48, 8.53, 30.44], [0.32, 7.5, 30.4], [0.49, 9.25, 29.15], [0.64, 5.4, 29.46], [6.43, 11.05, 44.8], [3.99, 8.04, 45.23], [4.85, 9.57, 43.93], [1.52, 10.88, 43.87], [3.37, 10.76, 42.7], [6.46, 8.4, 42.58], [2.87, 9.59, 40.74], [6.76, 9.61, 40.59], [8.28, 8.56, 39.43], [4.85, 9.62, 39.4], [4.78, 7.77, 38.23], [4.74, 0.03, 38.09], [3.62, 8.27, 36.25], [5.96, 11.33, 36.1], [4.9, 9.82, 34.94], [8.28, 8.6, 34.91], [6.44, 8.69, 33.75], [3.33, 11.05, 33.61], [6.99, 9.85, 31.79], [3.07, 9.77, 31.66], [1.57, 10.78, 30.45], [5.0, 9.85, 30.5], [5.21, 11.59, 29.21], [5.23, 7.87, 29.28], [8.75, 6.41, 44.8], [6.31, 3.4, 45.23], [7.17, 4.93, 43.93], [3.84, 6.25, 43.87], [5.69, 6.12, 42.7], [8.78, 3.76, 42.58], [5.19, 4.95, 40.74], [9.08, 4.97, 40.59], [10.6, 3.92, 39.43], [7.17, 4.98, 39.4], [7.1, 3.13, 38.23], [7.06, 6.99, 38.09], [5.94, 3.63, 36.25], [8.28, 6.69, 36.1], [7.22, 5.18, 34.94], [10.6, 3.96, 34.91], [8.75, 4.06, 33.73], [5.65, 6.41, 33.59], [9.24, 5.22, 31.74], [5.36, 5.23, 31.57], [3.84, 6.22, 30.34], [7.25, 5.21, 30.36], [7.46, 7.01, 29.16], [7.39, 3.09, 29.36]], "largest_force_eV_per_A": 0.028}, "notes_on_the_results": {"warnings": ["SrBr₂'s bare levels, and so the dipole, are those of its partly filled plane, and may be far from a real surface's. So may the line-up, where the crystals hardly bond."]}, "run_times": ["structure search with the learned potential PET-MAD and D3 (210 atoms): 482 s on 16 vCPUs (AMD EPYC).", "r²SCAN+rVV10 potentials and edges of a bulk crystal in our DFT code, 2 runs (24 to 30 atoms): 7 to 19 s each on 16 vCPUs (AMD EPYC, Intel Xeon).", "HSE06 band edges of a bulk crystal in our DFT code, 2 runs (24 to 30 atoms): 18 to 23 s each on 60 vCPUs (AMD EPYC).", "r²SCAN+rVV10 relaxation of a slab in our DFT code, 3 runs (90 to 210 atoms): 31 to 704 s each on 16 vCPUs (AMD EPYC).", "r²SCAN+rVV10 single point of a slab in our DFT code, 3 runs (90 to 210 atoms): 33 to 195 s each on 16 vCPUs (AMD EPYC, Intel Xeon)."]}